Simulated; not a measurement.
{"series": "The cleavage of graphitic C", "what_changes": "the plane", "about": "These values are gathered from the members' own records, and the series may have further members that aren't given here. A pair of members is compared in the methods that have both. The methods disagree on it if two put it in opposite orders, each by more than any stated margin, and it's otherwise too close to tell if one is within that margin. Signs are counted likewise. A percentage is null where the mean size is within the margin. Agreement between methods doesn't show that they're right.", "quantities": [{"quantity": "the lowest relaxed work of separation, in J/m²", "methods_and_checks": ["The work of separation is the energy to part the crystal at a cut, per unit area, and so is the sum of the two new faces' energies. The rigid one moves the two sides apart with no atom relaxed, and the traction is its slope with the opening. r²SCAN+rVV10 relaxed a member in VASP 6.6.1 (a patched build), and any other functional is a single point on its structures, strained to its own lattice but for HSE06 and r²SCAN+rVV10. On the cases calculated so far, the main method missed its check against published measurements, most of them taken from abstracts or at second hand: Griffith's toughness was off by 31% (0.18 MPa√m) at the median of 37 measured planes of brittle crystals, and too low in 25, and the order was right in 92% of the pairs whose measurements differ by over 30%. The plane of lowest toughness was one that is seen to cleave most readily in 36 of 47 crystals. "], "members": [{"member": "(0 0 0 1)", "r2SCAN+rVV10": 0.425, "rev-vdW-DF2": 0.382, "optB88-vdW": 0.45}, {"member": "(1 0 -1 0)", "note": "The clean slab's relaxation reaches its held middle, whose bonds changed by up to 0.2% and whose forces reach 0.5 eV/Å. So a thicker slab may give a lower work. Even in the plane's own cell, the clean faces are a reconstruction that the search found, and which may need heat to form. Relaxed as they were cut, their work without spin is 7.42 J/m², or 115%, higher.", "r2SCAN+rVV10": 6.44, "rev-vdW-DF2": 6.04, "optB88-vdW": 6.08}, {"member": "(1 1 -2 0)", "note": "No wider cell was searched. The clean slab's relaxation reaches its held middle, whose bonds changed by up to 1.8% and whose forces reach 1.2 eV/Å. So a thicker slab may give a lower work. Even in the plane's own cell, the clean faces are a reconstruction that the search found, and which may need heat to form. Relaxed as they were cut, their work without spin is 3.55 J/m², or 50%, higher.", "r2SCAN+rVV10": 7.07, "rev-vdW-DF2": 6.62, "optB88-vdW": 6.67}], "agreement": {"margin": 0.03, "all methods": {"on_each_member's_sign": {"agree": 3, "disagree": 0}, "on_each_pair's_order": {"agree": 3, "disagree": 0}}, "rev-vdW-DF2 against r2SCAN+rVV10": {"on_each_member's_sign": {"agree": 3, "disagree": 0}, "on_each_pair's_order": {"agree": 3, "disagree": 0}, "mean_difference": -0.298, "mean_absolute_difference_as_percent_of_the_mean_size": 6.4, "mean_absolute_difference_in_changes_between_members_as_percent_of_their_mean_size": 6.1}, "optB88-vdW against r2SCAN+rVV10": {"on_each_member's_sign": {"agree": 3, "disagree": 0}, "on_each_pair's_order": {"agree": 3, "disagree": 0}, "mean_difference": -0.245, "mean_absolute_difference_as_percent_of_the_mean_size": 5.6, "mean_absolute_difference_in_changes_between_members_as_percent_of_their_mean_size": 6.4}}}, {"quantity": "the rigid work of separation, in J/m²", "methods_and_checks": ["The work of separation is the energy to part the crystal at a cut, per unit area, and so is the sum of the two new faces' energies. The rigid one moves the two sides apart with no atom relaxed, and the traction is its slope with the opening. r²SCAN+rVV10 relaxed a member in VASP 6.6.1 (a patched build), and any other functional is a single point on its structures, strained to its own lattice but for HSE06 and r²SCAN+rVV10. On the cases calculated so far, the main method missed its check against published measurements, most of them taken from abstracts or at second hand: Griffith's toughness was off by 31% (0.18 MPa√m) at the median of 37 measured planes of brittle crystals, and too low in 25, and the order was right in 92% of the pairs whose measurements differ by over 30%. The plane of lowest toughness was one that is seen to cleave most readily in 36 of 47 crystals. "], "members": [{"member": "(0 0 0 1)", "r2SCAN+rVV10": 0.425, "rev-vdW-DF2": 0.382, "optB88-vdW": 0.45}, {"member": "(1 0 -1 0)", "note": "The clean slab's relaxation reaches its held middle, whose bonds changed by up to 0.2% and whose forces reach 0.5 eV/Å. So a thicker slab may give a lower work. Even in the plane's own cell, the clean faces are a reconstruction that the search found, and which may need heat to form. Relaxed as they were cut, their work without spin is 7.42 J/m², or 115%, higher.", "r2SCAN+rVV10": 11.85, "rev-vdW-DF2": 12.41, "optB88-vdW": 12.15}, {"member": "(1 1 -2 0)", "note": "No wider cell was searched. The clean slab's relaxation reaches its held middle, whose bonds changed by up to 1.8% and whose forces reach 1.2 eV/Å. So a thicker slab may give a lower work. Even in the plane's own cell, the clean faces are a reconstruction that the search found, and which may need heat to form. Relaxed as they were cut, their work without spin is 3.55 J/m², or 50%, higher.", "r2SCAN+rVV10": 13.06, "rev-vdW-DF2": 12.26, "optB88-vdW": 12.08}], "agreement": {"margin": 0.03, "all methods": {"on_each_member's_sign": {"agree": 3, "disagree": 0}, "on_each_pair's_order": {"agree": 2, "disagree": 1}}, "rev-vdW-DF2 against r2SCAN+rVV10": {"on_each_member's_sign": {"agree": 3, "disagree": 0}, "on_each_pair's_order": {"agree": 2, "disagree": 1}, "mean_difference": -0.0943, "mean_absolute_difference_as_percent_of_the_mean_size": 5.5, "mean_absolute_difference_in_changes_between_members_as_percent_of_their_mean_size": 10.8}, "optB88-vdW against r2SCAN+rVV10": {"on_each_member's_sign": {"agree": 3, "disagree": 0}, "on_each_pair's_order": {"agree": 2, "disagree": 1}, "mean_difference": -0.218, "mean_absolute_difference_as_percent_of_the_mean_size": 5.2, "mean_absolute_difference_in_changes_between_members_as_percent_of_their_mean_size": 10.1}}}, {"quantity": "the peak of the rigid traction, in GPa", "methods_and_checks": ["The work of separation is the energy to part the crystal at a cut, per unit area, and so is the sum of the two new faces' energies. The rigid one moves the two sides apart with no atom relaxed, and the traction is its slope with the opening. r²SCAN+rVV10 relaxed a member in VASP 6.6.1 (a patched build), and any other functional is a single point on its structures, strained to its own lattice but for HSE06 and r²SCAN+rVV10. On the cases calculated so far, the main method missed its check against published measurements, most of them taken from abstracts or at second hand: Griffith's toughness was off by 31% (0.18 MPa√m) at the median of 37 measured planes of brittle crystals, and too low in 25, and the order was right in 92% of the pairs whose measurements differ by over 30%. The plane of lowest toughness was one that is seen to cleave most readily in 36 of 47 crystals. "], "members": [{"member": "(0 0 0 1)", "r2SCAN+rVV10": 2.41, "rev-vdW-DF2": 2.29, "optB88-vdW": 2.42}, {"member": "(1 0 -1 0)", "note": "The clean slab's relaxation reaches its held middle, whose bonds changed by up to 0.2% and whose forces reach 0.5 eV/Å. So a thicker slab may give a lower work. Even in the plane's own cell, the clean faces are a reconstruction that the search found, and which may need heat to form. Relaxed as they were cut, their work without spin is 7.42 J/m², or 115%, higher.", "r2SCAN+rVV10": 112.6, "rev-vdW-DF2": 106.5, "optB88-vdW": 104.4}, {"member": "(1 1 -2 0)", "note": "No wider cell was searched. The clean slab's relaxation reaches its held middle, whose bonds changed by up to 1.8% and whose forces reach 1.2 eV/Å. So a thicker slab may give a lower work. Even in the plane's own cell, the clean faces are a reconstruction that the search found, and which may need heat to form. Relaxed as they were cut, their work without spin is 3.55 J/m², or 50%, higher.", "r2SCAN+rVV10": 117.7, "rev-vdW-DF2": 111.4, "optB88-vdW": 109.1}], "agreement": {"margin": 0.3, "all methods": {"on_each_member's_sign": {"agree": 3, "disagree": 0}, "on_each_pair's_order": {"agree": 3, "disagree": 0}}, "rev-vdW-DF2 against r2SCAN+rVV10": {"on_each_member's_sign": {"agree": 3, "disagree": 0}, "on_each_pair's_order": {"agree": 3, "disagree": 0}, "mean_difference": -4.17, "mean_absolute_difference_as_percent_of_the_mean_size": 5.4, "mean_absolute_difference_in_changes_between_members_as_percent_of_their_mean_size": 5.4}, "optB88-vdW against r2SCAN+rVV10": {"on_each_member's_sign": {"agree": 3, "disagree": 0}, "on_each_pair's_order": {"agree": 3, "disagree": 0}, "mean_difference": -5.6, "mean_absolute_difference_as_percent_of_the_mean_size": 7.2, "mean_absolute_difference_in_changes_between_members_as_percent_of_their_mean_size": 7.5}}}, {"quantity": "Griffith's toughness at its least, in MPa√m", "methods_and_checks": ["The work of separation is the energy to part the crystal at a cut, per unit area, and so is the sum of the two new faces' energies. The rigid one moves the two sides apart with no atom relaxed, and the traction is its slope with the opening. r²SCAN+rVV10 relaxed a member in VASP 6.6.1 (a patched build), and any other functional is a single point on its structures, strained to its own lattice but for HSE06 and r²SCAN+rVV10. On the cases calculated so far, the main method missed its check against published measurements, most of them taken from abstracts or at second hand: Griffith's toughness was off by 31% (0.18 MPa√m) at the median of 37 measured planes of brittle crystals, and too low in 25, and the order was right in 92% of the pairs whose measurements differ by over 30%. The plane of lowest toughness was one that is seen to cleave most readily in 36 of 47 crystals. "], "members": [{"member": "(0 0 0 1)", "r2SCAN+rVV10": 0.107}, {"member": "(1 0 -1 0)", "note": "The clean slab's relaxation reaches its held middle, whose bonds changed by up to 0.2% and whose forces reach 0.5 eV/Å. So a thicker slab may give a lower work. Even in the plane's own cell, the clean faces are a reconstruction that the search found, and which may need heat to form. Relaxed as they were cut, their work without spin is 7.42 J/m², or 115%, higher.", "r2SCAN+rVV10": 0.95}, {"member": "(1 1 -2 0)", "note": "No wider cell was searched. The clean slab's relaxation reaches its held middle, whose bonds changed by up to 1.8% and whose forces reach 1.2 eV/Å. So a thicker slab may give a lower work. Even in the plane's own cell, the clean faces are a reconstruction that the search found, and which may need heat to form. Relaxed as they were cut, their work without spin is 3.55 J/m², or 50%, higher.", "r2SCAN+rVV10": 0.99}]}]}